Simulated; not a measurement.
{"series": "Local modes of Cl_S–H_i(-1) across hosts", "what_changes": "the host", "about": "These values are gathered from the members' own records, and the series may have further members that aren't given here. A pair of members is compared in the methods that have both. The methods disagree on it if two put it in opposite orders, each by more than any stated margin, and it's otherwise too close to tell if one is within that margin. Signs are counted likewise. A percentage is null where the mean size is within the margin. Agreement between methods doesn't show that they're right.", "quantities": [{"quantity": "the harmonic wavenumber of the highest local vibrational mode of the defect's light atoms and their neighbours, in cm⁻¹", "methods_and_checks": ["Plane-wave PAW DFT in VASP, by finite displacements, in cells of 64 to 224 sites. Each method relaxes the defect itself, on one fixed lattice. A mode counts as local only outside the host's phonon bands, so a defect with none may still vibrate faster than one whose mode lies in a gap between them. Another method's value is for the mode that is highest in r²SCAN, though it may not be that method's own highest. It's r²SCAN's value times their ratio, which may be from a smaller cell or fewer k-points. A small v is a vacancy. For modes of H, r²SCAN passed a check against 43 measured lines, mostly stretches, in Si, Ge, III–V and II–VI compounds and oxides. Taking the anharmonic fundamental where one is given, it was 3.3% off on average and 12% at worst, and its changes between defects in one host were 15% off, with the right sign in all 61 that were over 3%. Ten of those stretches have only a harmonic value, which was 5% too high on average. With the same anharmonic shifts, HSE06 was about 4% off (mostly too high), PBEsol 6% (mostly too low) and RPBE 3%."], "members": [{"member": "bulk 2H-MoS₂", "note": "In r²SCAN it lies 182% above the host's phonon bands. The light atom with the largest share is H (99%), which is nearest to Mo at 1.79 Å and Mo at 1.82 Å.", "r²SCAN": 1340.0, "HSE06": 1336.0, "PBEsol": 1302.0, "RPBE": 1325.0}, {"member": "bulk 2H-WS₂", "note": "In r²SCAN it lies 201% above the host's phonon bands. The light atom with the largest share is H (99%), which is nearest to W at 1.80 Å and W at 1.81 Å.", "r²SCAN": 1351.0, "HSE06": 1315.0, "PBEsol": 1348.0, "RPBE": 1370.0}], "agreement": {"margin": 10.0, "all methods": {"on_each_member's_sign": {"agree": 2, "disagree": 0}, "on_each_pair's_order": {"agree": 0, "disagree": 1}}, "HSE06 against r²SCAN": {"on_each_member's_sign": {"agree": 2, "disagree": 0}, "on_each_pair's_order": {"agree": 0, "disagree": 1}, "mean_difference": -20.0, "mean_absolute_difference_as_percent_of_the_mean_size": 1.5, "mean_absolute_difference_in_changes_between_members_as_percent_of_their_mean_size": 290.9}, "PBEsol against r²SCAN": {"on_each_member's_sign": {"agree": 2, "disagree": 0}, "on_each_pair's_order": {"agree": 1, "disagree": 0}, "mean_difference": -20.5, "mean_absolute_difference_as_percent_of_the_mean_size": 1.5, "mean_absolute_difference_in_changes_between_members_as_percent_of_their_mean_size": 318.2}, "RPBE against r²SCAN": {"on_each_member's_sign": {"agree": 2, "disagree": 0}, "on_each_pair's_order": {"agree": 1, "disagree": 0}, "mean_difference": 2.0, "mean_absolute_difference_as_percent_of_the_mean_size": 1.3, "mean_absolute_difference_in_changes_between_members_as_percent_of_their_mean_size": 309.1}}}]}